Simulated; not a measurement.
{"material": "Pm-3m Ti₃AlC(100) on P4/nmm BaHCl(001)", "family": "metals on semiconductors and insulators", "design": {"substrate": "BaHCl", "film": "Ti3AlC", "fit": 1}, "method": "One abrupt interface between two stoichiometric slabs in vacuum, at 0 K, with the film strained to the substrate. Indices are on the axes of each space group's standard setting. Each crystal was relaxed beforehand in r²SCAN+rVV10 in VASP. The learned potential PET-MAD ranked its faces and endings, and with D3 chose the arrangement, and but for magnetic metals and some other magnets set the film's thinning and inner displacements and each slab's far face, which DFT holds as they are. r²SCAN+rVV10 in our DFT code (PAW, 480 eV, dipole correction) relaxed up to 6 Å on each side of the interface, and the same atoms of each slab alone, for up to three pairs of endings. The values are those of the pair with the highest work of separation less the cost of its two cuts, which is the potential's less what the bare slabs gain in DFT. Band edges are those of the unstrained bulk crystals in HSE06, plus any spin–orbit shift from r²SCAN in VASP, lined up by the atoms' potentials in each slab's middle, and followed to the interface along any field there.", "check_against_measurements": {"summary": "The barriers were compared with published measurements on 249 pairs, whatever face was measured and with a pair's two barriers related by its measured gap, and were 0.45 eV off for electrons and 0.53 for holes (root mean square), with the largest misses on wide gaps. Their differences between two substrates under one metal beat predicting none, though for electrons only narrowly without the gaps of over 5 eV, but those between two metals on one substrate didn't: they were 0.44 eV off against 0.38, though 70% of those measured at 0.2 eV or more had the right sign. The works were compared with those of 62 pairs, mostly from liquid drops on ceramics or glass and then raised by 28% (the median by which the solid metals' calculated surface energies exceed their liquids' measured surface tensions), and were 0.76 J/m² too high on average, most of all on nitrides, SiC and diamond, and their differences were worse than predicting none (1.04 against 0.54 J/m²). The dipole is unchecked. Where two metals' barriers were calculated to differ by 0.65 eV or more, the measured difference was typically a third of that, so a ranking of metals is the calculation's, and may not hold in real contacts. The 25 electron barriers that were calculated at 0.6 eV or less, with 1.5 eV or more for holes, were 0.5 eV too low on average. About a fifth of the library was added after this comparison: most of its magnets, ordered alloys and semimetals, every crystal of over 24 atoms, and those with Pr, Nd or a noble gas. Eleven electron barriers with those metals, seven of them Cr's, were then 0.77 eV off, or 0.43 without Cr on BN, which was 2.2 eV too low. Three more were stopped unfinished.", "properties": {"electron barrier": {"bar": "missed, with an error in a change of substrate of 0.63 eV, against a bar of 0.40 and 1.31 for predicting no change", "least_change_taken_as_resolved": "0.65 eV"}, "hole barrier": {"bar": "missed, with an error in a change of substrate of 0.80 eV, against a bar of 0.40 and 1.71 for predicting no change", "least_change_taken_as_resolved": "0.8 eV"}}, "failed": {"a barrier's change between two metals on one substrate": "an error of 0.44 eV, against a bar of 0.40 and 0.38 for predicting no change", "work of separation": "an error in a change of 1.04 J/m², against a bar of 0.45 and 0.54 for predicting no change"}}, "known_limit": "Against measurements of liquid metals on crystals with a gap, this method's works of separation did worse than predicting no change. They are those of ideal, clean faces, and can be many times the measured ones, above all on diamond, SiC and nitrides.", "warnings": ["Nothing tests how far the two crystals would react in time, or whether this interface could be grown. Other faces, endings or oxygen contents can give very different values."], "substrate": {"formula": "BaHCl", "space_group": "P4/nmm", "lattice_lengths_A": [4.369, 4.369, 7.188], "face": "(001)", "cells_in_the_ending": 1, "outer_planes_before_relaxing": "Cl, Ba at 1.0 Å, H₂ at 2.5 Å", "on_the_relaxed_bare_face": "each element's outermost atom lies at a depth of 0.0 Å for Cl, 1.0 Å for Ba and 2.5 Å for H", "hse06_gap_eV": 4.43, "r2scan_rvv10_gap_without_spin_orbit_coupling_eV": 3.65, "spin_orbit_coupling_included": true, "bare_ionisation_energy_eV": 6.43, "bare_electron_affinity_eV": 1.99}, "film": {"formula": "Ti3AlC", "space_group": "Pm-3m", "lattice_lengths_A": [4.163, 4.163, 4.163], "face": "(100)", "cells_in_the_ending": 1, "outer_planes_before_relaxing": "TiAl, Ti₂C at 2.1 Å", "on_the_relaxed_bare_face": "each element's outermost atom lies at a depth of 0.0 Å for Ti, 0.2 Å for Al and 2.0 Å for C", "note": "The lattice lengths are the unstrained crystal's, and the bare levels the strained film's.", "bare_work_function_eV": 3.38}, "fit": "1 cell of Ti₃AlC(100) on 1 of BaHCl(001), with [001] along [100], in 19.1 Å² and 33 atoms; the film is strained by +5.0% and +5.0% in the plane and −2.4% along its normal", "values": {"electron_barrier_eV": 1.17, "hole_barrier_eV": 3.27, "work_of_separation_J_per_m2": 1.05, "shortest_distance_across_A": 2.51, "interface_dipole_eV": 0.22}, "standard_errors": {}, "definitions": {"electron_barrier_eV": "The substrate's conduction edge less the Fermi level.", "hole_barrier_eV": "The Fermi level less the substrate's valence edge.", "work_of_separation_J_per_m2": "The energy to part the interface into two relaxed slabs, with the film still strained.", "shortest_distance_across_A": "The shortest distance between an atom of the substrate and one of the film.", "interface_dipole_eV": "How far joining raises the film's levels against the substrate's, from where a common vacuum level puts them."}, "search": ["the learned potential PET-MAD, with D3's dispersion, relaxed 32 placings of 2 pairs of endings, and has a work of separation of 1.05 J/m² for this one", "BaHCl ends, before relaxing and in one cell of its face, in Cl, Ba at 1.0 Å, H₂ at 2.5 Å", "Ti₃AlC ends, before relaxing and in one cell of its face, in TiAl, Ti₂C at 2.1 Å"], "other_endings": ["in the same DFT with Ti₃AlC ending in Ti₂C, TiAl at 2.1 Å, which ranks 0.26 J/m² behind: electron barrier 0.86 eV, hole barrier 3.57 eV, dipole +1.52 eV and work of separation 0.80 J/m², with a bare work function of 4.37 eV for Ti₃AlC and C–Ba nearest across (its joined cell's furthest atom, of Ti, moved 0.27 Å)"], "bonding": "shortest distance across 2.51 Å (Ti–Cl, the film's atom first); contacts within 1.17 times their covalent radii and 0.7 Å of both atoms' shortest: Ti–Cl 5.2 per nm² at 2.51 Å, Al–Ba 5.2 per nm² at 3.63 Å", "structure": {"cell_A": [[4.369, 0.0, 0.0], [0.0, 4.369, 0.0], [0.0, 0.0, 46.08]], "symbols": "Cl Ba H H Ba Cl Cl Ba H H Ba Cl Cl Ba H H Ba Cl Ti Ti C Ti Al Ti Ti C Ti Al Ti Ti C Ti Al", "substrate_atoms": 18, "positions_from_the_learned_potential_A": [[2.19, 0.0, 7.06], [0.0, 2.18, 8.1], [4.37, 4.37, 9.59], [2.18, 2.18, 9.59], [2.18, 0.0, 11.08], [0.0, 2.18, 12.07], [2.18, 0.0, 14.27], [0.0, 2.18, 15.27], [0.0, 0.0, 16.77], [2.18, 2.18, 16.77], [2.18, 0.0, 18.26], [0.0, 2.18, 19.26], [2.18, 0.0, 21.46], [4.37, 2.19, 22.45], [4.37, 4.37, 23.95], [2.18, 2.18, 23.95], [2.18, 4.37, 25.47], [4.37, 2.18, 26.34], [0.0, 4.35, 38.74], [2.19, 2.17, 38.74], [0.01, 2.17, 39.02], [0.0, 2.17, 36.9], [2.19, 4.36, 36.92], [0.01, 4.36, 34.87], [2.19, 2.17, 34.87], [0.0, 2.18, 34.89], [0.01, 2.17, 32.86], [2.19, 4.36, 32.88], [0.01, 4.35, 30.87], [2.19, 2.17, 30.86], [0.0, 2.17, 30.82], [0.01, 2.16, 28.82], [2.19, 4.36, 29.05]], "relaxed_positions_A": [[2.19, 0.0, 7.06], [0.0, 2.18, 8.1], [4.37, 4.37, 9.59], [2.18, 2.18, 9.59], [2.18, 0.0, 11.08], [0.0, 2.18, 12.07], [2.18, 0.0, 14.27], [0.0, 2.18, 15.27], [0.0, 0.0, 16.77], [2.18, 2.18, 16.77], [2.18, 0.0, 18.26], [0.0, 2.18, 19.26], [2.18, 0.0, 21.46], [4.37, 2.18, 22.45], [4.37, 4.37, 23.95], [2.19, 2.18, 23.95], [2.19, 4.36, 25.45], [4.37, 2.18, 26.3], [0.0, 4.35, 38.76], [2.19, 2.17, 38.76], [0.01, 2.17, 39.04], [0.0, 2.17, 36.92], [2.19, 4.36, 36.94], [0.01, 4.36, 34.89], [2.19, 2.17, 34.9], [0.0, 2.17, 34.91], [0.01, 2.17, 32.87], [2.19, 4.35, 32.9], [0.01, 4.35, 30.91], [2.19, 2.17, 30.91], [0.01, 2.17, 30.83], [0.01, 2.16, 28.81], [2.19, 4.35, 29.08]], "largest_force_eV_per_A": 0.02}, "run_times": ["structure search with the learned potential PET-MAD and D3 (33 atoms): 136 s on 16 vCPUs (AMD EPYC).", "r²SCAN+rVV10 potentials and edges of a bulk crystal in our DFT code (6 atoms): 5 s on 16 vCPUs (AMD EPYC).", "HSE06 band edges of a bulk crystal in our DFT code (6 atoms): 6 s on 16 vCPUs (AMD EPYC).", "r²SCAN+rVV10 relaxation of a slab in our DFT code, 5 runs (15 to 33 atoms): 12 to 83 s each on 16 vCPUs (AMD EPYC).", "r²SCAN+rVV10 single point of a slab in our DFT code, 5 runs (15 to 33 atoms): 11 to 80 s each on 16 vCPUs (AMD EPYC, Intel Xeon)."]}